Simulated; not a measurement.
{"material": "P6₃/mmc TaS₂(0001) on R-3m CdCl₂(0001)", "family": "metals on semiconductors and insulators", "design": {"substrate": "CdCl2", "film": "TaS2", "fit": 1}, "method": "One abrupt interface between two stoichiometric slabs in vacuum, at 0 K, with the film strained to the substrate. Indices are on the axes of each space group's standard setting. Each crystal was relaxed beforehand in r²SCAN+rVV10 in VASP. The learned potential PET-MAD ranked its faces and endings, and with D3 chose the arrangement, and but for magnetic metals and some other magnets set the film's thinning and inner displacements and each slab's far face, which DFT holds as they are. r²SCAN+rVV10 in our DFT code (PAW, 480 eV, dipole correction) relaxed up to 6 Å on each side of the interface, and the same atoms of each slab alone, for up to three pairs of endings. The values are those of the pair with the highest work of separation less the cost of its two cuts, which is the potential's less what the bare slabs gain in DFT. Band edges are those of the unstrained bulk crystals in HSE06, plus any spin–orbit shift from r²SCAN in VASP, lined up by the atoms' potentials in each slab's middle, and followed to the interface along any field there.", "check_against_measurements": {"summary": "The barriers were compared with published measurements on 249 pairs, whatever face was measured and with a pair's two barriers related by its measured gap, and were 0.45 eV off for electrons and 0.53 for holes (root mean square), with the largest misses on wide gaps. Their differences between two substrates under one metal beat predicting none, though for electrons only narrowly without the gaps of over 5 eV, but those between two metals on one substrate didn't: they were 0.44 eV off against 0.38, though 70% of those measured at 0.2 eV or more had the right sign. The works were compared with those of 62 pairs, mostly from liquid drops on ceramics or glass and then raised by 28% (the median by which the solid metals' calculated surface energies exceed their liquids' measured surface tensions), and were 0.76 J/m² too high on average, most of all on nitrides, SiC and diamond, and their differences were worse than predicting none (1.04 against 0.54 J/m²). The dipole is unchecked. Where two metals' barriers were calculated to differ by 0.65 eV or more, the measured difference was typically a third of that, so a ranking of metals is the calculation's, and may not hold in real contacts. The 25 electron barriers that were calculated at 0.6 eV or less, with 1.5 eV or more for holes, were 0.5 eV too low on average. About a fifth of the library was added after this comparison: most of its magnets, ordered alloys and semimetals, every crystal of over 24 atoms, and those with Pr, Nd or a noble gas. Eleven electron barriers with those metals, seven of them Cr's, were then 0.77 eV off, or 0.43 without Cr on BN, which was 2.2 eV too low. Three more were stopped unfinished.", "properties": {"electron barrier": {"bar": "missed, with an error in a change of substrate of 0.63 eV, against a bar of 0.40 and 1.31 for predicting no change", "least_change_taken_as_resolved": "0.65 eV"}, "hole barrier": {"bar": "missed, with an error in a change of substrate of 0.80 eV, against a bar of 0.40 and 1.71 for predicting no change", "least_change_taken_as_resolved": "0.8 eV"}}, "failed": {"a barrier's change between two metals on one substrate": "an error of 0.44 eV, against a bar of 0.40 and 0.38 for predicting no change", "work of separation": "an error in a change of 1.04 J/m², against a bar of 0.45 and 0.54 for predicting no change"}}, "known_limit": "Against measurements of liquid metals on crystals with a gap, this method's works of separation did worse than predicting no change. They are those of ideal, clean faces, and can be many times the measured ones, above all on diamond, SiC and nitrides. Our DFT code often warns that a k-mesh, which is shifted off Γ, lacks the crystal's symmetry. For 107 bulk crystals with that warning, the HSE06 gaps were within 0.1 eV of VASP's. Its effect on the slabs is untested.", "warnings": ["Nothing tests how far the two crystals would react in time, or whether this interface could be grown. Other faces, endings or oxygen contents can give very different values."], "substrate": {"formula": "CdCl2", "space_group": "R-3m", "lattice_lengths_A": [3.84, 3.84, 17.376], "face": "(0001)", "cells_in_the_ending": 1, "outer_planes_before_relaxing": "Cl, Cd at 1.4 Å, Cl at 2.9 Å", "on_the_relaxed_bare_face": "each element's outermost atom lies at a depth of 0.0 Å for Cl and 1.4 Å for Cd", "hse06_gap_eV": 4.86, "r2scan_rvv10_gap_without_spin_orbit_coupling_eV": 4.06, "spin_orbit_coupling_included": true, "bare_ionisation_energy_eV": 8.77, "bare_electron_affinity_eV": 3.91}, "film": {"formula": "TaS2", "space_group": "P6_3/mmc", "lattice_lengths_A": [3.322, 3.322, 12.152], "face": "(0001)", "cells_in_the_ending": 1, "outer_planes_before_relaxing": "S, Ta at 1.6 Å", "on_the_relaxed_bare_face": "each element's outermost atom lies at a depth of 0.0 Å for S and 1.6 Å for Ta", "note": "The lattice lengths are the unstrained crystal's, and the bare levels the strained film's.", "bare_work_function_eV": 6.13}, "fit": "4 cells of TaS₂(0001) on 3 of CdCl₂(0001), with [2-1-10] along [10-10], in 38.3 Å² and 60 atoms; the film is strained by +0.1% and +0.1% in the plane and −0.1% along its normal", "values": {"electron_barrier_eV": 2.12, "hole_barrier_eV": 2.74, "work_of_separation_J_per_m2": 0.22, "shortest_distance_across_A": 3.46, "interface_dipole_eV": 0.1}, "standard_errors": {}, "definitions": {"electron_barrier_eV": "The substrate's conduction edge less the Fermi level.", "hole_barrier_eV": "The Fermi level less the substrate's valence edge.", "work_of_separation_J_per_m2": "The energy to part the interface into two relaxed slabs, with the film still strained.", "shortest_distance_across_A": "The shortest distance between an atom of the substrate and one of the film.", "interface_dipole_eV": "How far joining raises the film's levels against the substrate's, from where a common vacuum level puts them."}, "search": ["the learned potential PET-MAD, with D3's dispersion, relaxed 32 placings, and has a work of separation of 0.24 J/m² for this one", "CdCl₂ ends, before relaxing and in one cell of its face, in Cl, Cd at 1.4 Å, Cl at 2.9 Å", "TaS₂ ends, before relaxing and in one cell of its face, in S, Ta at 1.6 Å"], "other_endings": [], "bonding": "shortest distance across 3.46 Å (S–Cl, the film's atom first); contacts within 1.17 times their covalent radii and 0.7 Å of both atoms' shortest: none", "structure": {"cell_A": [[0.0, 6.651, 0.0], [-5.76, -3.326, 0.0], [0.0, 0.0, 46.08]], "symbols": "Cl Cd Cl Cl Cd Cl Cl Cd Cl Cl Cd Cl Cl Cd Cl Cl Cd Cl Cl Cd Cl Cl Cd Cl Cl Cd Cl Cl Cd Cl Cl Cd Cl Cl Cd Cl S Ta S S Ta S S Ta S S Ta S S Ta S S Ta S S Ta S S Ta S", "substrate_atoms": 36, "positions_from_the_learned_potential_A": [[-1.92, 1.11, 6.63], [-1.92, 3.32, 8.07], [-3.84, 2.22, 9.51], [-1.92, 3.33, 12.47], [-3.84, 2.22, 13.91], [-1.92, 1.11, 15.35], [-3.84, 2.22, 18.26], [-1.92, 1.11, 19.7], [-1.92, 3.33, 21.14], [-1.92, 1.12, 24.1], [-3.83, 0.01, 25.54], [-3.84, 2.24, 26.95], [-3.84, 4.43, 6.63], [-3.84, -0.0, 8.07], [-0.0, 2.22, 9.51], [-3.84, -0.0, 12.47], [-0.0, 2.22, 13.91], [-3.84, -2.22, 15.35], [-0.0, 2.22, 18.26], [-3.84, -2.22, 19.7], [-3.84, -0.0, 21.14], [-3.82, -2.2, 24.09], [-5.75, -3.32, 25.51], [-5.74, -1.11, 26.96], [-0.0, 4.43, 6.63], [-0.0, -0.0, 8.07], [-1.92, -1.11, 9.51], [-0.0, -0.0, 12.47], [-1.92, -1.11, 13.91], [-0.0, 4.43, 15.35], [-1.92, -1.11, 18.26], [-0.0, 4.43, 19.7], [-0.0, -0.0, 21.14], [-5.75, 1.11, 24.1], [-1.91, 3.34, 25.53], [-1.91, -1.1, 26.97], [-4.45, 3.06, 39.45], [-5.41, 1.39, 37.89], [-4.44, 3.06, 36.35], [-3.46, 1.39, 33.38], [-5.38, 1.39, 31.83], [-3.45, 1.38, 30.28], [-4.45, -0.27, 39.45], [-5.41, -1.93, 37.89], [-4.44, -0.27, 36.35], [-3.46, -1.94, 33.38], [-5.38, -1.94, 31.82], [-3.46, -1.94, 30.27], [-1.57, 4.72, 39.45], [-2.53, 3.06, 37.89], [-1.56, 4.72, 36.35], [-0.58, 3.05, 33.38], [-2.5, 3.05, 31.83], [-0.59, 3.06, 30.28], [-1.57, 1.4, 39.45], [-2.53, -0.27, 37.89], [-1.56, 1.4, 36.35], [-0.58, -0.27, 33.38], [-2.5, -0.28, 31.83], [-0.57, -0.27, 30.27]], "relaxed_positions_A": [[-1.92, 1.11, 6.63], [-1.92, 3.32, 8.07], [-3.84, 2.22, 9.51], [-1.92, 3.33, 12.47], [-3.84, 2.22, 13.91], [-1.92, 1.11, 15.35], [-3.84, 2.22, 18.26], [-1.92, 1.11, 19.7], [-1.92, 3.33, 21.14], [-1.92, 1.12, 24.1], [-3.83, 0.01, 25.54], [-3.84, 2.24, 26.95], [-3.84, 4.43, 6.63], [-3.84, -0.0, 8.07], [-0.0, 2.22, 9.51], [-3.84, 0.0, 12.47], [0.0, 2.22, 13.91], [-3.84, -2.22, 15.35], [0.0, 2.22, 18.26], [-3.84, -2.22, 19.7], [-3.84, 0.0, 21.14], [-3.82, -2.2, 24.09], [-5.75, -3.32, 25.51], [-5.74, -1.11, 26.96], [-0.0, 4.43, 6.63], [-0.0, -0.0, 8.07], [-1.92, -1.11, 9.51], [0.0, 0.0, 12.47], [-1.92, -1.11, 13.91], [0.0, 4.43, 15.35], [-1.92, -1.11, 18.26], [0.0, 4.43, 19.7], [0.0, 0.0, 21.14], [-5.75, 1.11, 24.1], [-1.91, 3.34, 25.53], [-1.91, -1.1, 26.97], [-4.45, 3.06, 39.45], [-5.41, 1.39, 37.89], [-4.44, 3.06, 36.35], [-3.46, 1.39, 33.38], [-5.38, 1.39, 31.83], [-3.45, 1.38, 30.28], [-4.45, -0.27, 39.45], [-5.41, -1.93, 37.89], [-4.44, -0.27, 36.35], [-3.46, -1.94, 33.38], [-5.38, -1.94, 31.82], [-3.46, -1.94, 30.27], [-1.57, 4.72, 39.45], [-2.53, 3.06, 37.89], [-1.56, 4.72, 36.35], [-0.58, 3.05, 33.38], [-2.5, 3.05, 31.83], [-0.59, 3.06, 30.28], [-1.57, 1.4, 39.45], [-2.53, -0.27, 37.89], [-1.56, 1.4, 36.35], [-0.58, -0.27, 33.38], [-2.5, -0.28, 31.83], [-0.57, -0.27, 30.27]], "largest_force_eV_per_A": 0.074}, "run_times": ["structure search with the learned potential PET-MAD and D3 (60 atoms): 106 s on 16 vCPUs (AMD EPYC).", "r²SCAN+rVV10 potentials and edges of a bulk crystal in our DFT code (3 atoms): 5 s on 16 vCPUs (AMD EPYC).", "HSE06 band edges of a bulk crystal in our DFT code (3 atoms): 5 s on 16 vCPUs (AMD EPYC).", "r²SCAN+rVV10 relaxation of a slab in our DFT code, 3 runs (24 to 60 atoms): 26 to 77 s each on 16 vCPUs (AMD EPYC).", "r²SCAN+rVV10 single point of a slab in our DFT code, 3 runs (24 to 60 atoms): 13 to 69 s each on 16 vCPUs (AMD EPYC)."]}